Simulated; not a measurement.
{"series": "On fluorinated α-Al₂O₃(0001), with 15.3 F per nm², one Al atom takes one CH₃CN after another", "what_changes": "their number", "about": "These values are gathered from the members' own records, and the series may have further members that aren't given here. A pair of members is compared in the methods that have both. The methods disagree on it if two put it in opposite orders, each by more than any stated margin, and it's otherwise too close to tell if one is within that margin. Signs are counted likewise. A percentage is null where the mean size is within the margin. Agreement between methods doesn't show that they're right.", "quantities": [{"quantity": "the energy to take up the last ligand, in eV", "methods_and_checks": ["A model of a step in thermal atomic layer etching. Materials and reagents are varied systematically, so this pair needn't be a known or workable etch. Each value is the energy of its equation's right side less the left, so a large positive one is a very unfavourable step. What isn't in square brackets is a gas. Each gas is the one written molecule, though some would condense or form dimers, as those of Al and Ga do strongly. Plane-wave PAW DFT, with no zero-point terms. Learned potentials proposed the structures, r²SCAN+rVV10 converged them, and any other method is a single point on those. RPBE has no dispersion term, so can put a state that dispersion binds, as it does a large adsorbed molecule, far too high. This sort of step hasn't been checked against measurements on surfaces. With two or more ligands on the atom, one search alone can miss a far lower form. "], "members": [{"member": "1", "note": "[surface] + CH₃CN → [Al with 1 CH₃CN]. With 1 CH₃CN, the Al atom has moved 2.1 Å from its site, and is already partly removed. In r²SCAN+rVV10 the last CH₃CN's uptake costs energy. Only forms that hold it on this Al atom were counted, so that state may be a forced one, whose energy includes the cost of opening the site, or a lower form was missed. The bonds that tie the atom to the surface fall from 6 to 2. By a learned potential, the surface with 1 CH₃CN on its Al atom is metastable by about 1.3 eV. Its own record lists a doubt.", "r²SCAN+rVV10": 1.13, "HSE06-D3(BJ)": 1.1, "rev-vdW-DF2": 0.87, "RPBE": 0.88, "ωB97M-V": 1.08}, {"member": "2", "note": "[Al with 1 CH₃CN] + CH₃CN → [Al with 2 CH₃CN]. With 1 CH₃CN, the Al atom has moved 2.1 Å from its site, and is already partly removed. In r²SCAN+rVV10 the first CH₃CN's uptake costs 1.13 eV. So the state with one may be a forced one, or have a lower form, which makes the second's uptake look stronger. With 2 CH₃CN, the Al atom has moved 1.7 Å from its site, and is already partly removed. By a learned potential, the surface with 1 CH₃CN on its Al atom is metastable by about 1.3 eV. Its own record lists a doubt.", "r²SCAN+rVV10": -1.31, "HSE06-D3(BJ)": -1.13, "rev-vdW-DF2": -1.04, "RPBE": -0.12, "ωB97M-V": -1.24}], "agreement": {"margin": 0.03, "all methods but RPBE": {"on_each_member's_sign": {"agree": 2, "disagree": 0}, "on_each_pair's_order": {"agree": 1, "disagree": 0}}, "all methods": {"on_each_member's_sign": {"agree": 2, "disagree": 0}, "on_each_pair's_order": {"agree": 1, "disagree": 0}}, "HSE06-D3(BJ) against r²SCAN+rVV10": {"on_each_member's_sign": {"agree": 2, "disagree": 0}, "on_each_pair's_order": {"agree": 1, "disagree": 0}, "mean_difference": 0.075, "mean_absolute_difference_as_percent_of_the_mean_size": 8.6, "mean_absolute_difference_in_changes_between_members_as_percent_of_their_mean_size": 8.6}, "rev-vdW-DF2 against r²SCAN+rVV10": {"on_each_member's_sign": {"agree": 2, "disagree": 0}, "on_each_pair's_order": {"agree": 1, "disagree": 0}, "mean_difference": 0.005, "mean_absolute_difference_as_percent_of_the_mean_size": 21.7, "mean_absolute_difference_in_changes_between_members_as_percent_of_their_mean_size": 21.7}, "ωB97M-V against r²SCAN+rVV10": {"on_each_member's_sign": {"agree": 2, "disagree": 0}, "on_each_pair's_order": {"agree": 1, "disagree": 0}, "mean_difference": 0.01, "mean_absolute_difference_as_percent_of_the_mean_size": 4.9, "mean_absolute_difference_in_changes_between_members_as_percent_of_their_mean_size": 4.9}, "RPBE against r²SCAN+rVV10": {"on_each_member's_sign": {"agree": 2, "disagree": 0}, "on_each_pair's_order": {"agree": 1, "disagree": 0}, "mean_difference": 0.47, "mean_absolute_difference_as_percent_of_the_mean_size": 59.0, "mean_absolute_difference_in_changes_between_members_as_percent_of_their_mean_size": 59.0}}}, {"quantity": "the energy for the atom to leave with its ligands, in eV", "methods_and_checks": ["A model of a step in thermal atomic layer etching. Materials and reagents are varied systematically, so this pair needn't be a known or workable etch. Each value is the energy of its equation's right side less the left, so a large positive one is a very unfavourable step. What isn't in square brackets is a gas. Each gas is the one written molecule, though some would condense or form dimers, as those of Al and Ga do strongly. Plane-wave PAW DFT, with no zero-point terms. Learned potentials proposed the structures, r²SCAN+rVV10 converged them, and any other method is a single point on those. RPBE has no dispersion term, so can put a state that dispersion binds, as it does a large adsorbed molecule, far too high. This sort of step hasn't been checked against measurements on surfaces. With two or more ligands on the atom, one search alone can miss a far lower form. "], "members": [{"member": "1", "note": "[Al with 1 CH₃CN] → [vacancy] + AlF₃(CH₃CN). With 1 CH₃CN, the Al atom has moved 2.1 Å from its site, and is already partly removed. In r²SCAN+rVV10 the last CH₃CN's uptake costs energy. Only forms that hold it on this Al atom were counted, so that state may be a forced one, whose energy includes the cost of opening the site, or a lower form was missed. The bonds that tie the atom to the surface fall from 6 to 2. By a learned potential, the surface with 1 CH₃CN on its Al atom is metastable by about 1.3 eV. Its own record lists a doubt.", "r²SCAN+rVV10": 2.23, "HSE06-D3(BJ)": 2.07, "rev-vdW-DF2": 1.79, "RPBE": 0.42, "ωB97M-V": 2.19}, {"member": "2", "note": "[Al with 2 CH₃CN] → [vacancy] + AlF₃(CH₃CN)₂. With 2 CH₃CN, the Al atom has moved 1.7 Å from its site, and is already partly removed. By a learned potential, the surface with 2 CH₃CN on its Al atom is metastable by about 0.3 eV. Its own record lists a doubt.", "r²SCAN+rVV10": 3.08, "HSE06-D3(BJ)": 2.79, "rev-vdW-DF2": 2.45, "RPBE": 0.37, "ωB97M-V": 3.01}], "agreement": {"margin": 0.03, "all methods but RPBE": {"on_each_member's_sign": {"agree": 2, "disagree": 0}, "on_each_pair's_order": {"agree": 1, "disagree": 0}}, "all methods": {"on_each_member's_sign": {"agree": 2, "disagree": 0}, "on_each_pair's_order": {"agree": 0, "disagree": 1}}, "HSE06-D3(BJ) against r²SCAN+rVV10": {"on_each_member's_sign": {"agree": 2, "disagree": 0}, "on_each_pair's_order": {"agree": 1, "disagree": 0}, "mean_difference": -0.225, "mean_absolute_difference_as_percent_of_the_mean_size": 8.5, "mean_absolute_difference_in_changes_between_members_as_percent_of_their_mean_size": 15.3}, "rev-vdW-DF2 against r²SCAN+rVV10": {"on_each_member's_sign": {"agree": 2, "disagree": 0}, "on_each_pair's_order": {"agree": 1, "disagree": 0}, "mean_difference": -0.535, "mean_absolute_difference_as_percent_of_the_mean_size": 20.2, "mean_absolute_difference_in_changes_between_members_as_percent_of_their_mean_size": 22.4}, "ωB97M-V against r²SCAN+rVV10": {"on_each_member's_sign": {"agree": 2, "disagree": 0}, "on_each_pair's_order": {"agree": 1, "disagree": 0}, "mean_difference": -0.055, "mean_absolute_difference_as_percent_of_the_mean_size": 2.1, "mean_absolute_difference_in_changes_between_members_as_percent_of_their_mean_size": 3.5}, "RPBE against r²SCAN+rVV10": {"on_each_member's_sign": {"agree": 2, "disagree": 0}, "on_each_pair's_order": {"agree": 0, "disagree": 1}, "mean_difference": -2.26, "mean_absolute_difference_as_percent_of_the_mean_size": 85.1, "mean_absolute_difference_in_changes_between_members_as_percent_of_their_mean_size": 105.9}}}, {"quantity": "the energy of the whole removal from this site, in eV", "methods_and_checks": ["A model of a step in thermal atomic layer etching. Materials and reagents are varied systematically, so this pair needn't be a known or workable etch. Each value is the energy of its equation's right side less the left, so a large positive one is a very unfavourable step. What isn't in square brackets is a gas. Each gas is the one written molecule, though some would condense or form dimers, as those of Al and Ga do strongly. Plane-wave PAW DFT, with no zero-point terms. Learned potentials proposed the structures, r²SCAN+rVV10 converged them, and any other method is a single point on those. RPBE has no dispersion term, so can put a state that dispersion binds, as it does a large adsorbed molecule, far too high. This sort of step hasn't been checked against measurements on surfaces. With two or more ligands on the atom, one search alone can miss a far lower form. "], "members": [{"member": "1", "note": "[surface] + CH₃CN → [vacancy] + AlF₃(CH₃CN). Its own record lists a doubt.", "r²SCAN+rVV10": 3.36, "HSE06-D3(BJ)": 3.17, "rev-vdW-DF2": 2.66, "RPBE": 1.31, "ωB97M-V": 3.27}, {"member": "2", "note": "[surface] + 2 CH₃CN → [vacancy] + AlF₃(CH₃CN)₂. Its own record lists a doubt.", "r²SCAN+rVV10": 2.89, "HSE06-D3(BJ)": 2.76, "rev-vdW-DF2": 2.28, "RPBE": 1.13, "ωB97M-V": 2.85}], "agreement": {"margin": 0.03, "all methods but RPBE": {"on_each_member's_sign": {"agree": 2, "disagree": 0}, "on_each_pair's_order": {"agree": 1, "disagree": 0}}, "all methods": {"on_each_member's_sign": {"agree": 2, "disagree": 0}, "on_each_pair's_order": {"agree": 1, "disagree": 0}}, "HSE06-D3(BJ) against r²SCAN+rVV10": {"on_each_member's_sign": {"agree": 2, "disagree": 0}, "on_each_pair's_order": {"agree": 1, "disagree": 0}, "mean_difference": -0.16, "mean_absolute_difference_as_percent_of_the_mean_size": 5.1, "mean_absolute_difference_in_changes_between_members_as_percent_of_their_mean_size": 12.8}, "rev-vdW-DF2 against r²SCAN+rVV10": {"on_each_member's_sign": {"agree": 2, "disagree": 0}, "on_each_pair's_order": {"agree": 1, "disagree": 0}, "mean_difference": -0.655, "mean_absolute_difference_as_percent_of_the_mean_size": 21.0, "mean_absolute_difference_in_changes_between_members_as_percent_of_their_mean_size": 19.1}, "ωB97M-V against r²SCAN+rVV10": {"on_each_member's_sign": {"agree": 2, "disagree": 0}, "on_each_pair's_order": {"agree": 1, "disagree": 0}, "mean_difference": -0.065, "mean_absolute_difference_as_percent_of_the_mean_size": 2.1, "mean_absolute_difference_in_changes_between_members_as_percent_of_their_mean_size": 10.6}, "RPBE against r²SCAN+rVV10": {"on_each_member's_sign": {"agree": 2, "disagree": 0}, "on_each_pair's_order": {"agree": 1, "disagree": 0}, "mean_difference": -1.91, "mean_absolute_difference_as_percent_of_the_mean_size": 61.0, "mean_absolute_difference_in_changes_between_members_as_percent_of_their_mean_size": 61.7}}}]}